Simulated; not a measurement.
{"material": "P3₁21 AlPO₄(10-10) on Fm-3m HfO₂(110)", "family": "junctions of semiconductors and insulators", "design": {"substrate": "HfO2 Fm-3m", "film": "AlPO4", "fit": 1}, "method": "One abrupt interface between two stoichiometric slabs in vacuum, at 0 K, with the film strained to the substrate. Indices are on the axes of each space group's standard setting. Each crystal was relaxed beforehand in r²SCAN+rVV10 in VASP. The learned potential PET-MAD ranked its faces and endings, and with D3 chose the arrangement, and but for magnetic metals and some other magnets set the film's thinning and inner displacements and each slab's far face, which DFT holds as they are. r²SCAN+rVV10 in our DFT code (PAW, 480 eV, dipole correction) relaxed up to 6 Å on each side of the interface, and the same atoms of each slab alone, for up to three pairs of endings. The values are those of the pair with the highest work of separation less the cost of its two cuts, which is the potential's less what the bare slabs gain in DFT. That pair's bare film is then compared, by its shape, with a table, made once beforehand, of the substrates that this library's calculations relaxed for the same cut of its face. Here the most like of them lies clearly above the lowest in a cell that tiles this one, of those with no more paired anions. So the film is also started from that lowest slab, strained to fit, and relaxed and run in the same way as the search's. It ends 0.23 J/m² lower, so the work of separation, the film's bare levels and the dipole are that film's. The field that carries the film's band edges to the interface in the joined cell is still fitted with the search's own film. Band edges are those of the unstrained bulk crystals in HSE06, plus any spin–orbit shift, lined up by the atoms' potentials in each slab's middle, and followed to the interface along any field there. The spin–orbit shifts of HfO₂ are from r²SCAN in VASP.", "check_against_measurements": {"summary": "The valence offsets were compared with published measurements on 103 pairs, whatever face was measured, and the conduction offsets on 40, many of them derived from measured gaps. They were 0.91 and 0.93 eV off (root mean square). Half of the valence offsets were within 0.38 eV, but 19 missed by over 1 eV, and the worst by 3.9 eV. Sorted afterwards, those with a face that is said to be made neutral by a partly filled plane, or with a warning of a field, did no better than predicting no change, and those with a gap of over 6 eV were about 1.2 eV off. The work and the dipole are unchecked. About a fifth of the library was added after this comparison: most of its magnets, ordered alloys and semimetals, every crystal of over 24 atoms, and those with Pr, Nd or a noble gas.", "properties": {"valence offset": {"bar": "missed, with a mean error in a change of 0.92 eV, against a bar of 0.35 and 1.76 for predicting no change", "least_change_taken_as_resolved": "0.95 eV"}, "conduction offset": {"bar": "missed, with a mean error in a change of 0.70 eV, against a bar of 0.35 and 1.42 for predicting no change", "least_change_taken_as_resolved": "0.95 eV"}}}, "known_limit": "Our DFT code often warns that a k-mesh, which is shifted off Γ, lacks the crystal's symmetry. For 107 bulk crystals with that warning, the HSE06 gaps were within 0.1 eV of VASP's. Its effect on the slabs is untested.", "warnings": ["Nothing tests how far the two crystals would react in time, or whether this interface could be grown. Other faces, endings or oxygen contents can give very different values."], "caution": "Some of these results are doubtful; see the notes after them.", "substrate": {"formula": "HfO2", "space_group": "Fm-3m", "lattice_lengths_A": [5.038, 5.038, 5.038], "face": "(110)", "cells_in_the_ending": 1, "outer_planes_before_relaxing": "HfO₂, HfO₂ at 1.8 Å", "on_the_relaxed_bare_face": "each element's outermost atom lies at a depth of 0.0 Å for O and 0.3 Å for Hf", "hse06_gap_eV": 5.43, "r2scan_rvv10_gap_without_spin_orbit_coupling_eV": 4.29, "spin_orbit_coupling_included": true, "bare_ionisation_energy_eV": 6.61, "bare_electron_affinity_eV": 1.18}, "film": {"formula": "AlPO4", "space_group": "P3_121", "lattice_lengths_A": [4.892, 4.892, 10.883], "face": "(10-10)", "cells_in_the_ending": 1, "outer_planes_before_relaxing": "O, PO at 1.2 Å, AlO at 1.8 Å, O₂ at 2.4 Å", "on_the_relaxed_bare_face": "each element's outermost atom lies at a depth of 0.0 Å for O, 0.9 Å for P and 1.4 Å for Al", "note": "The lattice lengths are the unstrained crystal's, and the bare levels the strained film's.", "hse06_gap_eV": 7.84, "r2scan_rvv10_gap_without_spin_orbit_coupling_eV": 6.56, "spin_orbit_coupling_included": false, "bare_ionisation_energy_eV": 10.0, "bare_electron_affinity_eV": 2.15}, "fit": "1 cell of AlPO₄(10-10) on 3 of HfO₂(110), with [1-210] along [001], in 53.8 Å² and 189 atoms; the film is strained by +3.0% and −1.8% in the plane and −0.5% along its normal", "values": {"valence_offset_eV": -2.06, "conduction_offset_eV": 0.35, "work_of_separation_J_per_m2": 1.18, "shortest_distance_across_A": 1.7, "interface_dipole_eV": 1.32, "alignment": "straddling (type I), with the lower conduction edge in HfO₂ and the higher valence edge in HfO₂"}, "standard_errors": {}, "definitions": {"valence_offset_eV": "The film's valence edge less the substrate's.", "conduction_offset_eV": "The film's conduction edge less the substrate's.", "work_of_separation_J_per_m2": "The energy to part the interface into two relaxed slabs, with the film still strained.", "shortest_distance_across_A": "The shortest distance between an atom of the substrate and one of the film.", "interface_dipole_eV": "How far joining raises the film's levels against the substrate's, from where a common vacuum level puts them."}, "search": ["the learned potential PET-MAD, with D3's dispersion, relaxed 32 placings, and has a work of separation of 1.44 J/m² for this one, against its own bare slabs", "HfO₂ ends, before relaxing and in one cell of its face, in HfO₂, HfO₂ at 1.8 Å", "AlPO₄ ends, before relaxing and in one cell of its face, in O, PO at 1.2 Å, AlO at 1.8 Å, O₂ at 2.4 Å", "AlPO₄ is chiral, and the search may have laid it in either hand"], "other_endings": [], "bonding": "shortest distance across 1.70 Å (Al–O, the film's atom first); contacts within 1.17 times their covalent radii and 0.7 Å of both atoms' shortest: Al–O 1.9 per nm² at 1.70 Å, O–Hf 1.9 per nm² at 2.05 Å", "structure": {"cell_A": [[0.0, 5.038, 0.0], [-10.687, 0.0, 0.0], [0.0, 0.0, 57.6]], "symbols": "Hf O O Hf O O Hf O O Hf O O Hf O O Hf O O Hf O O Hf O O Hf O O Hf O O Hf O O Hf O O Hf O O Hf O O Hf O O Hf O O Hf O O Hf O O Hf O O Hf O O Hf O O Hf O O Hf O O Hf O O Hf O O Hf O O Hf O O Hf O O Hf O O Hf O O Hf O O Hf O O Hf O O O O P Al O O O O Al P O O O O O O P Al Al P O O O O O O Al P O O O O O O P Al Al P O O O O O O Al P O O O O O O P Al Al P O O O O O O Al P O O O O O O P Al Al P O O O O O O Al P O O O O Al P O O", "substrate_atoms": 99, "positions_from_the_learned_potential_A": [[-3.56, 5.03, 7.33], [-5.34, 1.21, 7.08], [-5.34, 3.82, 7.08], [-5.34, 2.52, 8.73], [-3.56, 3.76, 8.9], [-7.12, 1.26, 8.9], [-7.13, 0.0, 10.75], [-5.34, 1.26, 10.68], [-5.34, 3.78, 10.68], [-5.34, 2.52, 12.47], [-7.12, 3.78, 12.47], [-3.56, 1.26, 12.47], [-7.12, 0.0, 14.25], [-5.34, 1.26, 14.25], [-5.34, 3.78, 14.25], [-5.34, 2.52, 16.03], [-7.12, 3.78, 16.03], [-7.12, 1.26, 16.03], [-7.12, 0.0, 17.81], [-5.34, 1.26, 17.81], [-5.34, 3.78, 17.81], [-5.34, 2.52, 19.59], [-7.12, 3.78, 19.59], [-7.12, 1.26, 19.59], [-7.09, 5.01, 21.36], [-5.31, 1.01, 21.21], [-5.52, 3.55, 21.49], [-5.38, 2.76, 23.44], [-7.36, 3.82, 23.56], [-6.96, 1.37, 23.1], [-6.89, 0.3, 25.02], [-5.21, 1.48, 25.05], [-5.22, 4.06, 24.99], [-10.69, 5.03, 7.33], [-1.78, 1.21, 7.08], [-1.78, 3.82, 7.08], [-1.78, 2.52, 8.73], [-10.69, 3.76, 8.9], [-3.56, 1.26, 8.9], [-3.56, 0.0, 10.75], [-1.78, 1.26, 10.68], [-1.78, 3.78, 10.68], [-1.78, 2.52, 12.47], [-3.56, 3.78, 12.47], [-0.0, 1.26, 12.47], [-3.56, 0.0, 14.25], [-1.78, 1.26, 14.25], [-1.78, 3.78, 14.25], [-1.78, 2.52, 16.03], [-3.56, 3.78, 16.03], [-3.56, 1.26, 16.03], [-3.56, 0.0, 17.81], [-1.78, 1.26, 17.81], [-1.78, 3.78, 17.81], [-1.78, 2.52, 19.59], [-3.56, 3.78, 19.59], [-3.56, 1.26, 19.59], [-3.57, 0.02, 21.3], [-1.81, 0.98, 21.18], [-1.62, 3.54, 21.5], [-1.77, 2.7, 23.42], [-3.59, 3.99, 23.1], [-3.52, 1.5, 23.1], [-3.55, 0.24, 24.71], [-1.8, 1.41, 25.12], [-1.91, 4.01, 24.93], [-7.12, 5.03, 7.33], [-8.91, 1.21, 7.08], [-8.91, 3.82, 7.08], [-8.9, 2.52, 8.73], [-7.12, 3.76, 8.9], [-10.69, 1.26, 8.9], [-0.0, 0.0, 10.75], [-8.91, 1.26, 10.68], [-8.91, 3.78, 10.68], [-8.91, 2.52, 12.47], [0.0, 3.78, 12.47], [-7.12, 1.26, 12.47], [0.0, 0.0, 14.25], [-8.91, 1.26, 14.25], [-8.91, 3.78, 14.25], [-8.91, 2.52, 16.03], [0.0, 3.78, 16.03], [0.0, 1.26, 16.03], [0.0, 0.0, 17.81], [-8.91, 1.26, 17.81], [-8.91, 3.78, 17.81], [-8.91, 2.52, 19.59], [0.0, 3.78, 19.59], [0.0, 1.26, 19.59], [-0.04, 5.0, 21.36], [-8.91, 1.11, 21.44], [-8.9, 3.63, 21.38], [-8.89, 2.36, 23.12], [-10.46, 3.84, 23.48], [-0.18, 1.35, 23.08], [-0.16, 0.19, 24.94], [-8.95, 1.09, 24.77], [-7.25, 0.39, 26.86], [-2.35, 4.15, 50.52], [-3.65, 2.15, 49.6], [-3.09, 3.59, 49.41], [-4.59, 1.04, 48.75], [-4.36, 4.42, 48.95], [-2.26, 3.51, 48.06], [-7.27, 3.26, 48.15], [-5.55, 1.5, 47.44], [-2.23, 3.02, 46.47], [-6.8, 2.39, 47.08], [-7.83, 1.37, 46.53], [-2.77, 1.32, 46.31], [-6.26, 3.16, 45.8], [-0.76, 3.21, 45.63], [-3.53, 4.1, 45.37], [-9.17, 4.14, 45.26], [-3.19, 0.61, 45.02], [-8.43, 0.68, 45.09], [-5.01, 3.04, 44.67], [-10.22, 3.2, 44.7], [-4.37, 1.38, 44.44], [-9.69, 1.78, 44.52], [-2.04, 0.58, 44.03], [-7.15, 0.55, 43.88], [-0.02, 3.7, 43.33], [-5.5, 3.8, 43.19], [-1.31, 4.7, 42.73], [-6.65, 4.7, 42.74], [-7.79, 3.8, 42.27], [-2.6, 3.7, 42.13], [-6.17, 0.58, 41.61], [-0.68, 0.66, 41.45], [-3.62, 1.75, 41.01], [-9.1, 1.55, 41.0], [-3.11, 3.17, 40.8], [-8.45, 3.15, 40.81], [-4.86, 0.65, 40.46], [-10.21, 0.64, 40.46], [-4.22, 4.08, 40.27], [-9.67, 4.27, 40.26], [-1.95, 3.16, 39.8], [-7.16, 3.09, 39.64], [-0.02, 1.18, 39.12], [-5.5, 1.29, 38.97], [-1.31, 2.18, 38.51], [-6.65, 2.18, 38.52], [-7.79, 1.28, 38.06], [-2.6, 1.18, 37.92], [-6.17, 3.1, 37.39], [-0.68, 3.18, 37.24], [-3.62, 4.26, 36.79], [-9.1, 4.06, 36.78], [-3.11, 0.65, 36.58], [-8.45, 0.63, 36.59], [-4.86, 3.17, 36.24], [-10.21, 3.16, 36.24], [-4.22, 1.56, 36.06], [-9.67, 1.75, 36.04], [-1.95, 0.64, 35.58], [-7.16, 0.57, 35.43], [-0.02, 3.7, 34.9], [-5.5, 3.8, 34.76], [-1.31, 4.7, 34.3], [-6.65, 4.7, 34.31], [-7.79, 3.8, 33.84], [-2.6, 3.7, 33.7], [-6.14, 0.56, 33.18], [-0.55, 0.59, 33.03], [-3.57, 1.77, 32.52], [-8.92, 1.39, 32.56], [-3.09, 3.2, 32.34], [-8.27, 3.05, 32.34], [-4.86, 0.69, 31.96], [-10.12, 0.61, 32.01], [-4.16, 4.13, 31.8], [-9.79, 4.11, 31.64], [-1.88, 3.26, 31.38], [-6.98, 3.22, 31.26], [-10.6, 1.34, 30.75], [-5.39, 1.44, 30.53], [-0.41, 3.03, 30.55], [-6.47, 2.42, 29.99], [-7.7, 1.51, 29.68], [-6.03, 3.28, 28.89], [-0.51, 3.34, 28.87], [-9.01, 4.36, 28.68], [-8.23, 0.83, 28.18], [-9.97, 3.46, 27.91], [-9.45, 2.06, 27.62], [-10.38, 4.16, 26.61]], "relaxed_positions_A": [[-3.56, 5.03, 7.33], [-5.34, 1.21, 7.08], [-5.34, 3.82, 7.08], [-5.34, 2.52, 8.73], [-3.56, 3.76, 8.9], [-7.12, 1.26, 8.9], [-7.13, 0.0, 10.75], [-5.34, 1.26, 10.68], [-5.34, 3.78, 10.68], [-5.34, 2.52, 12.47], [-7.12, 3.78, 12.47], [-3.56, 1.26, 12.47], [-7.12, 0.0, 14.25], [-5.34, 1.26, 14.25], [-5.34, 3.78, 14.25], [-5.34, 2.52, 16.03], [-7.12, 3.78, 16.03], [-7.12, 1.26, 16.03], [-7.12, 0.0, 17.81], [-5.34, 1.26, 17.81], [-5.34, 3.78, 17.81], [-5.34, 2.52, 19.59], [-7.12, 3.78, 19.59], [-7.12, 1.26, 19.59], [-7.08, 5.02, 21.36], [-5.31, 0.99, 21.2], [-5.53, 3.54, 21.5], [-5.38, 2.75, 23.45], [-7.38, 3.78, 23.6], [-6.97, 1.34, 23.08], [-6.89, 0.28, 25.02], [-5.22, 1.48, 25.05], [-5.22, 4.06, 24.99], [-10.69, 5.03, 7.33], [-1.78, 1.21, 7.08], [-1.78, 3.82, 7.08], [-1.78, 2.52, 8.73], [-10.69, 3.76, 8.9], [-3.56, 1.26, 8.9], [-3.56, 0.0, 10.75], [-1.78, 1.26, 10.68], [-1.78, 3.78, 10.68], [-1.78, 2.52, 12.47], [-3.56, 3.78, 12.47], [0.0, 1.26, 12.47], [-3.56, 0.0, 14.25], [-1.78, 1.26, 14.25], [-1.78, 3.78, 14.25], [-1.78, 2.52, 16.03], [-3.56, 3.78, 16.03], [-3.56, 1.26, 16.03], [-3.56, 0.0, 17.81], [-1.78, 1.26, 17.81], [-1.78, 3.78, 17.81], [-1.78, 2.52, 19.59], [-3.56, 3.78, 19.59], [-3.56, 1.26, 19.59], [-3.56, 0.01, 21.31], [-1.8, 0.98, 21.18], [-1.64, 3.53, 21.49], [-1.78, 2.7, 23.42], [-3.6, 3.99, 23.11], [-3.53, 1.49, 23.1], [-3.55, 0.24, 24.72], [-1.79, 1.42, 25.11], [-1.91, 4.02, 24.92], [-7.12, 5.03, 7.33], [-8.91, 1.21, 7.08], [-8.91, 3.82, 7.08], [-8.9, 2.52, 8.73], [-7.12, 3.76, 8.9], [-10.69, 1.26, 8.9], [-0.0, 0.0, 10.75], [-8.91, 1.26, 10.68], [-8.91, 3.78, 10.68], [-8.91, 2.52, 12.47], [0.0, 3.78, 12.47], [-7.12, 1.26, 12.47], [0.0, 0.0, 14.25], [-8.91, 1.26, 14.25], [-8.91, 3.78, 14.25], [-8.91, 2.52, 16.03], [0.0, 3.78, 16.03], [0.0, 1.26, 16.03], [0.0, 0.0, 17.81], [-8.91, 1.26, 17.81], [-8.91, 3.78, 17.81], [-8.91, 2.52, 19.59], [0.0, 3.78, 19.59], [0.0, 1.26, 19.59], [-0.04, 5.0, 21.37], [-8.91, 1.1, 21.44], [-8.89, 3.62, 21.39], [-8.89, 2.35, 23.12], [-10.46, 3.83, 23.47], [-0.18, 1.35, 23.07], [-0.16, 0.2, 24.92], [-8.95, 1.08, 24.76], [-7.26, 0.4, 26.86], [-2.34, 4.15, 50.52], [-3.65, 2.14, 49.6], [-3.08, 3.59, 49.4], [-4.58, 1.03, 48.75], [-4.35, 4.41, 48.94], [-2.25, 3.5, 48.06], [-7.26, 3.25, 48.15], [-5.54, 1.49, 47.44], [-2.22, 3.02, 46.46], [-6.79, 2.38, 47.07], [-7.82, 1.37, 46.53], [-2.76, 1.32, 46.3], [-6.26, 3.16, 45.8], [-0.75, 3.2, 45.63], [-3.53, 4.1, 45.37], [-9.16, 4.13, 45.26], [-3.18, 0.6, 45.01], [-8.42, 0.67, 45.09], [-5.01, 3.03, 44.67], [-10.21, 3.19, 44.7], [-4.37, 1.37, 44.44], [-9.69, 1.77, 44.52], [-2.03, 0.58, 44.03], [-7.15, 0.54, 43.87], [-0.01, 3.69, 43.33], [-5.49, 3.8, 43.19], [-1.3, 4.7, 42.73], [-6.64, 4.7, 42.73], [-7.78, 3.79, 42.27], [-2.59, 3.69, 42.13], [-6.16, 0.57, 41.61], [-0.68, 0.65, 41.45], [-3.61, 1.74, 41.0], [-9.09, 1.54, 40.99], [-3.1, 3.16, 40.79], [-8.44, 3.15, 40.8], [-4.86, 0.64, 40.45], [-10.2, 0.64, 40.46], [-4.21, 4.07, 40.27], [-9.67, 4.26, 40.25], [-1.94, 3.15, 39.79], [-7.15, 3.08, 39.64], [-0.01, 1.17, 39.12], [-5.49, 1.28, 38.97], [-1.3, 2.18, 38.51], [-6.64, 2.18, 38.52], [-7.78, 1.27, 38.05], [-2.59, 1.17, 37.91], [-6.16, 3.09, 37.39], [-0.68, 3.17, 37.23], [-3.61, 4.26, 36.79], [-9.09, 4.06, 36.78], [-3.1, 0.64, 36.58], [-8.44, 0.63, 36.59], [-4.86, 3.16, 36.24], [-10.2, 3.16, 36.24], [-4.21, 1.55, 36.05], [-9.67, 1.74, 36.04], [-1.94, 0.63, 35.58], [-7.15, 0.56, 35.42], [-0.01, 3.69, 34.9], [-5.49, 3.8, 34.75], [-1.3, 4.7, 34.3], [-6.64, 4.7, 34.3], [-7.78, 3.79, 33.84], [-2.59, 3.69, 33.7], [-6.13, 0.56, 33.18], [-0.54, 0.58, 33.03], [-3.57, 1.76, 32.52], [-8.92, 1.39, 32.55], [-3.08, 3.19, 32.33], [-8.26, 3.05, 32.33], [-4.86, 0.68, 31.95], [-10.11, 0.61, 32.0], [-4.15, 4.12, 31.79], [-9.78, 4.1, 31.64], [-1.87, 3.24, 31.38], [-6.95, 3.21, 31.28], [-10.6, 1.32, 30.74], [-5.4, 1.42, 30.52], [-0.41, 3.01, 30.55], [-6.46, 2.42, 29.99], [-7.71, 1.53, 29.68], [-6.01, 3.29, 28.91], [-0.51, 3.35, 28.87], [-9.02, 4.39, 28.69], [-8.24, 0.86, 28.17], [-9.97, 3.49, 27.92], [-9.44, 2.1, 27.62], [-10.38, 4.18, 26.62]], "largest_force_eV_per_A": 0.069}, "notes_on_the_results": {"warnings": ["Alone, the slab of AlPO₄ has states deep in its gap, as a face that isn't fully reconstructed does. Its bare levels, the dipole and the work may therefore be far from a real surface's, and so may the line-up where the crystals hardly bond.", "The joined cell has rearranged, moving an atom of O in HfO₂ by 3.0 Å and an atom of Al in AlPO₄ by 1.3 Å, and another search could end elsewhere.", "The crystals have begun to react or mix, and the values include that. These atoms have lost at least half of their shortest bonds to their own crystal, and are bonded to the other: 1 O of HfO₂ (from Hf to Al).", "Alone, the slab of AlPO₄ has rearranged, moving an atom of O by 1.8 Å. Its bare levels are that slab's, and the work is measured against it.", "The joined cell is the search's own, and wasn't started again from the lower bare film, so it may not be the lowest. A lower one would have a higher work, and could have another line-up and dipole.", "The comparison with measurements had each search's own bare slabs and joined cell, so it doesn't test a work that is found this way."]}, "run_times": ["structure search with the learned potential PET-MAD and D3 (189 atoms): 889 s on 16 vCPUs (AMD EPYC).", "r²SCAN+rVV10 potentials and edges of a bulk crystal in our DFT code, 2 runs (3 to 18 atoms): 5 to 7 s each on 16 vCPUs (AMD EPYC, Intel Xeon).", "HSE06 band edges of a bulk crystal in our DFT code, 2 runs (3 to 18 atoms): 8 to 13 s each on 16 vCPUs (AMD EPYC, Intel Xeon).", "r²SCAN+rVV10 relaxation of a slab in our DFT code, 3 runs (90 to 189 atoms): 94 to 748 s each on 16 vCPUs (AMD EPYC, Intel Xeon).", "r²SCAN+rVV10 single point of a slab in our DFT code, 3 runs (90 to 189 atoms): 36 to 212 s each on 16 vCPUs (AMD EPYC, Intel Xeon).", "r²SCAN+rVV10 relaxation of the film that starts from the table's slab in our DFT code (90 atoms): 193 s on 16 vCPUs (Intel Xeon).", "r²SCAN+rVV10 single point of the film that starts from the table's slab in our DFT code (90 atoms): 81 s on 16 vCPUs (Intel Xeon).", "HSE06 band edges of HfO₂, at listed points and over the zone, in our DFT code (3 atoms): 7 s on 16 vCPUs (Intel Xeon).", "HSE06 band edges of AlPO₄, at listed points and over the zone, in our DFT code (18 atoms): 22 s on 16 vCPUs (AMD EPYC)."]}